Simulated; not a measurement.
{"formula": "Nb2O3", "space_group": "R-3", "property": "lattice thermal conductivity", "of": {"temperature_K": 600}, "method": {"name": "the phonons' Boltzmann equation with three-phonon, four-phonon and isotope scattering, and wave-like tunnelling between branches, on forces from r²SCAN", "program": "The DFT code, phono3py 4.13 and FourPhonon 1.3, with our own scripts for the force constants", "known_error": "In our test of r²SCAN near 300 K on 44 crystals that are bonded in three dimensions, it lay typically 13% above single crystals' measured values and 50% above polycrystals', and one in ten was off by a factor of 2."}, "notes": ["The conductivity is a mean over directions, for the perfect lattice as it is at 0 K, whether or not that survives to this temperature.", "The force constants were fitted to the forces in 70 randomly displaced supercells, without the long-range forces of Born charges, for which the crystal's gap in r²SCAN is too narrow.", "The strongest bonds set the cubic forces' share, which says little of a loosely held atom.", "The carriers' medians are weighted by the heat that each mode carries, and that of the free path needn't be the product of the other two. These medians follow whichever modes still carry the heat, so more scattering can raise them.", "Branches are counted from the lowest at each wavevector.", "The phonons' mesh has 441 wavevectors, and a listed mode's share of the heat is that of all its equivalent wavevectors together. The modes nearest Γ also stand for the longer waves that the mesh misses, so their shares, and those of the lowest frequencies, depend on the mesh.", "Tunnelling between branches is in the conductivity, and is left out of the shares of the heat and of the medians.", "An element's sites are numbered in the order in which the structure lists them.", "Wavevectors q are in the reciprocal axes of the conventional cell."], "caution": "The crystal's structure or ground state is in some doubt; see the notes after the results.", "structure": {"cell": {"a": 8.07, "c": 14.524}, "sites": [["Nb", "6c", 0, 0, 0.2218], ["Nb", "18f", 0.0204, 0.2087, 0.4225], ["O", "18f", 0.0228, 0.202, 0.6757], ["O", "18f", 0.0814, 0.2402, 0.1636]], "relaxed_in": "r²SCAN", "starting_structure": "a guess, made by putting other elements into another crystal's structure, and relaxing or resizing it with learned potentials"}, "values": {"conductivity_W_per_m_K": 5.7, "conductivity_by_axis_W_per_m_K": {"a": 5.5, "b": 5.5, "c": 6.2}, "isotopically_pure_conductivity_W_per_m_K": 5.7, "conductivity_in_100_nm_grains_W_per_m_K": 3.8, "conductivity_by_axis_within_one_100_nm_grain_W_per_m_K": {"a": 3.6, "b": 3.6, "c": 4.1}, "frequency_below_which_heat_is_carried_in_100_nm_grains_cm-1": {"50%": 75, "90%": 190}, "percent_of_heat_by_the_lowest_three_branches_in_100_nm_grains": 82, "lattice_thermal_diffusivity_mm2_per_s": 2.0, "isochoric_heat_capacity_MJ_per_m3_K": 2.83, "heat_carriers": {"median_free_path_nm": 44, "median_speed_km_per_s": 3.6, "median_lifetime_ps": 11, "percent_of_heat_capacity_that_carries_half_the_heat": 0.63}, "frequency_below_which_heat_is_carried_cm-1": {"50%": 64, "90%": 142}, "percent_of_heat_by_frequency_cm-1": {"0 to 25": 7, "25 to 50": 30, "50 to 75": 27, "75 to 100": 18, "100 to 125": 7, "125 to 150": 2, "150 to 175": 2, "175 to 200": 2, "200 to 225": 1, "over 225": 5}, "percent_of_heat_by_branch": {"1": 38, "2": 26, "3": 24, "4": 1, "5": 1, "6": 1, "7 to 60": 8}, "modes_that_carry_the_most_heat": [{"branch": 1, "at": "q = (1/7, 0, 0)", "equivalent_wavevectors": 6, "frequency_cm-1": 21, "speed_km_per_s": 3.7, "lifetime_ps": 78, "percent_of_heat": 6.7}, {"branch": 3, "at": "q = (1/7, 0, 0)", "equivalent_wavevectors": 6, "frequency_cm-1": 45, "speed_km_per_s": 6.6, "lifetime_ps": 24, "percent_of_heat": 6.6}, {"branch": 1, "at": "q = (0, 1/7, 1/3)", "equivalent_wavevectors": 6, "frequency_cm-1": 34, "speed_km_per_s": 3.6, "lifetime_ps": 39, "percent_of_heat": 3.2}, {"branch": 2, "at": "q = (1/7, 0, 1/3)", "equivalent_wavevectors": 6, "frequency_cm-1": 37, "speed_km_per_s": 4.0, "lifetime_ps": 30, "percent_of_heat": 2.9}, {"branch": 3, "at": "q = (0, 1/7, 1/3)", "equivalent_wavevectors": 6, "frequency_cm-1": 65, "speed_km_per_s": 6.1, "lifetime_ps": 12, "percent_of_heat": 2.6}, {"branch": 3, "at": "q = (0, 0, 1/3)", "equivalent_wavevectors": 2, "frequency_cm-1": 49, "speed_km_per_s": 6.2, "lifetime_ps": 25, "percent_of_heat": 2.6}, {"branch": 1, "at": "q = (1/7, 0, 1/3)", "equivalent_wavevectors": 6, "frequency_cm-1": 30, "speed_km_per_s": 3.3, "lifetime_ps": 38, "percent_of_heat": 2.5}, {"branch": 2, "at": "q = (1/7, 0, 0)", "equivalent_wavevectors": 6, "frequency_cm-1": 27, "speed_km_per_s": 4.5, "lifetime_ps": 16, "percent_of_heat": 2.0}], "heat_capacity_weighted_anharmonic_linewidth_percent_of_frequency": 2.0, "cubic_forces_at_classical_thermal_displacements_percent_of_harmonic": 19, "four_phonon_percent_of_heat_carrying_phonons_scattering": 4, "tunnelling_percent_of_conductivity": 6}, "ground_state": {"method": "r²SCAN", "program": "dft", "energy_above_hull_meV_per_atom": 0, "magnetic_order": "none"}, "notes_on_the_results": {"notes": ["The conductivity would be 4% higher without four-phonon scattering, and unchanged in the relaxation-time approximation.", "Our own correction for the longest sound waves, which phono3py's mesh samples poorly, gives 14% of the conductivity.", "The grains' walls are taken to scatter every phonon. The conductivity in grains includes 0.35 W/(m K) of tunnelling, which was calculated again with the walls' scattering added to the modes' widths. The values by axis within one grain include tunnelling.", "Tunnelling isn't calculated again for the mean values without four-phonon scattering and with one isotope of each element, but is held at 0.35 W/(m K).", "By the fitted force constants, the lowest optical mode at Γ is 138 cm⁻¹, moving the atoms mostly perpendicular to c, with 77% of its kinetic energy on Nb (67% on Nb2) and 23% on O (21% on O2); and the lowest mode of the waves that double the cell, at q = (1/2, 0, 1/2), is 59 cm⁻¹, moving the atoms mostly perpendicular to c, with 83% of its kinetic energy on Nb (63% on Nb2 and 20% on Nb1) and 17% on O. A mode can be low because its atoms are heavy, so these shares needn't show which atom is held most loosely.", "A separate calculation of its harmonic spectrum, by frozen waves, found no imaginary mode at its own wavevectors.", "The remaining notes are on the crystal's structure and ground state.", "In r²SCAN, a gap as narrow as this crystal's is often half the real one, or less."]}, "run_times": {"this_property": ["Drawing of randomly displaced supercells: 2 s on 4 vCPUs (Intel Xeon).", "r²SCAN single point, 74 runs: from 32 s (80 atoms, 16 k-points) to 2.6 min (100 atoms, 40 k-points) on 16 vCPUs, summing to 79 min.", "phono3py and FourPhonon, phonon Boltzmann transport with three-phonon scattering and randomly sampled four-phonon processes, after a fit of force constants to given forces (20 atoms, 441 three-phonon q-points): 7.2 min on 16 vCPUs (AMD EPYC).", "Together these used 23 vCPU-hours."]}}